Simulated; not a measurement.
{"property": "nucleation of a metal on a surface: a small cluster, flat against heaped", "metal": "Re", "atoms": 5, "substrate": "a free monolayer of MoS₂, with one top S in 16 missing", "series": ["Re clusters on a free monolayer of MoS₂, with one top S in 16 missing, by the number of atoms", "Clusters of 5 atoms on a free monolayer of MoS₂, with one top S in 16 missing, by the metal", "Clusters of 5 Re atoms, by the substrate"], "slab": "The sheet has the bulk crystal's lattice, and one atom is held so that it can't drift. Its cell has 47 atoms.", "method": "Plane-wave PAW DFT, with a dipole correction, a 2×2 k-mesh and 0.03 eV of Gaussian smearing, from which the energies are extrapolated to none. r²SCAN+rVV10 (cutoff 450 eV) chose the structures. PBEsol (420 eV) and rev-vdW-DF2 (420 eV) relaxed those again wherever they give a value, with no wider search. All are on r²SCAN+rVV10's lattice. In the DFT code each final energy had a search for lower electronic states with collinear spins, which doesn't try every magnetic order. There is no spin–orbit, zero-point or thermal term, and no vibrations were calculated. The free atom is in each method's lowest state, which needn't be the real atom's.", "search": "The learned potentials PET-MAD-S v1.6.0 and PET-OMat-S v1.0.0 (with D3) and a third one relaxed 470 random, grown and altered starts, and any that split or came within 4.3 Å of its periodic image was dropped. r²SCAN+rVV10 at 450 eV on a 1×1 k-mesh shifted off Γ began to relax 23 of their low structures, and went on with 5, of which 3 had the full settings. A potential also chose some of the relaxations' steps, but every structure here ends on DFT's own forces (at most 0.06 eV/Å, or 0.08 in the other relaxed methods).", "definitions": "A cluster is heaped if an atom sits on top of others, or stands over 1.2 Å above one and clearly further from the slab, so an upright one counts. Any other is called flat, and can be tilted, puckered or even three-dimensional. Either may be a saddle. One under which a bond of the slab has parted counts apart, as reacted. Reactions, alloying and defects weren't searched for. But for their difference, the energies are of the lower of flat and heaped, and a positive binding is a gain.", "known_errors": "This method missed our own marks against measurements. In r²SCAN+rVV10, dimers' binding on metals had a median error of 47% (0.09 eV; always guessing the measured median gives 34%), too strong in 6 of 14, with the right sign in 10 of 11 changes over 0.1 eV. Lone atoms' binding, nearly all on metals, had a median error of 26% (0.53 eV; always guessing the measured median gives 15%), too strong in 21 of 26, with the right sign in 48 of 62 changes over 0.1 eV. Whether the flat cluster of six is the lower gave the observed wetting in 50 of 59 pairs, and wrongly said 'wets' in 9 and 'does not wet' in 0, while guessing that metals alone are wetted gets 50. No nitride, silica or passivated face was among these. A search of twice the effort from another seed, on 25 random pairs of this sort, ended over 0.1 eV lower for 8 of 129 structures and as much higher for 1 (by at most 1.2 eV, or 11% of that one's binding against free atoms). It found 6 forms that the first hadn't, and missed 3. With a denser mesh (and a metal one layer thicker) or a wider sheet, the binding per atom of 12 clusters of four against free atoms moved by at most 0.09 eV (2%). Heaped less flat moved by at most 0.11 eV (10% of its mean size), but for one case whose new search missed the lowest heap, by 2.0 eV.", "doubts": ["The lone adatom sits in the cell's one vacancy, so a binding against lone adatoms or smaller clusters sets one cluster on one vacancy against parts that each have their own. It's far weaker than the binding of an atom that arrives over the perfect sheet, and a negative value doesn't mean that the atoms repel.", "Some of these results are doubtful; see the notes after them."], "note": "Its flat form's atoms differ in height by 1.7 Å, so that form isn't a level layer.", "energies_eV": {"heaped less flat, for the whole cluster (positive if flat is lower)": {"r²SCAN+rVV10": -1.98, "PBEsol": -2.21, "rev-vdW-DF2": -2.04}, "binding per atom, against lone adatoms": {"r²SCAN+rVV10": 0.42, "PBEsol": 0.96, "rev-vdW-DF2": 0.83}, "binding of the last atom, against a lone adatom": {"r²SCAN+rVV10": 0.23, "PBEsol": 0.79, "rev-vdW-DF2": 0.6}, "energy per atom over the bulk metal": {"r²SCAN+rVV10": 2.82, "PBEsol": 2.7, "rev-vdW-DF2": 2.65}, "binding per atom, against free atoms": {"r²SCAN+rVV10": 5.14, "PBEsol": 6.09, "rev-vdW-DF2": 5.43}, "binding against two clusters, of 3 and 2 atoms": {"r²SCAN+rVV10": 2.41, "PBEsol": 2.75, "rev-vdW-DF2": 2.73}}, "agreement_on_the_sign": {"heaped less flat, for the whole cluster (positive if flat is lower)": "all 3 methods agree", "binding per atom, against lone adatoms": "all 3 methods agree"}, "reacted_over_the_lowest_intact_in_r²SCAN+rVV10_eV": -1.56, "structures_in_r²SCAN+rVV10": {"surface_cell_ang": [[12.69, 0.0], [-6.35, 10.99]], "flat": {"shape": "three-dimensional", "raised_atoms": 0, "distances_between_neighbours_ang": [2.3, 2.32, 2.32, 2.39, 2.4, 2.48, 3.29, 3.31], "each_atom's_nearest_in_the_slab_ang": ["S 2.38", "S 2.26", "S 2.50, Mo 2.59, S 2.67", "S 2.29", "S 2.28, S 2.48"], "heights_over_the_clean_slab's_highest_atom_but_H_ang": [2.19, 1.35, 0.5, 1.91, 1.33], "largest_move_of_a_slab_atom_but_H_ang": 0.33, "bader_charge_e": 1.2, "atoms'_Hirshfeld_moments_muB": [1.0, -0.1, 0.0, 0.6, -0.7], "moment_of_the_cell_muB": 1.0, "highest_filled_and_lowest_empty_level_on_the_mesh_from_the_vacuum_eV": [-4.68, -4.3], "binding_within_the_cluster_lifted_off_and_frozen_eV": 15.12, "binding_of_that_frozen_cluster_to_the_slab_eV": 8.61, "distance_to_its_periodic_image_ang": 8.8, "atoms_from_its_middle_ang": ["Re 1.96 0.02 0.73", "Re 0.29 1.39 -0.11", "Re -0.78 -0.68 -0.96", "Re 0.64 -1.85 0.46", "Re -2.10 1.12 -0.12"], "nearest_slab_atoms_ang": ["S 0.91 3.08 -1.47", "S -2.28 2.93 -1.49", "S 0.90 -2.62 -1.69", "S 2.52 0.11 -1.57", "S -3.88 0.15 -1.54", "S -2.29 -2.54 -1.65", "Mo -0.71 -1.76 -3.31", "Mo 0.80 1.03 -3.00", "Mo -2.26 1.07 -3.11"]}, "heaped": {"shape": "three-dimensional", "raised_atoms": 1, "distances_between_neighbours_ang": [2.34, 2.37, 2.37, 2.38, 2.38, 2.53, 2.53, 2.98, 3.3], "each_atom's_nearest_in_the_slab_ang": ["S 2.32, S 2.35", "Mo 2.59, S 2.68, S 2.68, Mo 2.91, Mo 2.92", "S 2.32, S 2.35", "S 3.99", "S 2.42, S 2.42"], "heights_over_the_clean_slab's_highest_atom_but_H_ang": [1.39, 0.45, 1.39, 3.1, 1.78], "largest_move_of_a_slab_atom_but_H_ang": 0.19, "bader_charge_e": 1.23, "atoms'_Hirshfeld_moments_muB": [0.4, 0.0, 0.4, -0.3, 0.0], "moment_of_the_cell_muB": 1.0, "highest_filled_and_lowest_empty_level_on_the_mesh_from_the_vacuum_eV": [-4.36, -3.94], "binding_within_the_cluster_lifted_off_and_frozen_eV": 15.95, "binding_of_that_frozen_cluster_to_the_slab_eV": 9.77, "distance_to_its_periodic_image_ang": 9.4, "atoms_from_its_middle_ang": ["Re 0.76 1.47 -0.23", "Re -1.31 0.76 -1.17", "Re -0.89 -1.39 -0.23", "Re -0.12 0.07 1.47", "Re 1.56 -0.90 0.16"], "nearest_slab_atoms_ang": ["S 0.71 -2.25 -1.66", "S 2.31 0.51 -1.66", "S 0.73 3.34 -1.65", "S -2.52 -2.30 -1.65", "Mo -2.49 1.43 -3.38", "S -3.92 0.47 -1.70", "S -2.37 3.16 -1.70", "Mo 0.65 1.47 -3.21", "Mo -0.94 -1.30 -3.21", "S 3.89 -2.25 -1.61"]}, "reacted": {"shape": "three-dimensional", "distances_between_neighbours_ang": [2.22, 2.34, 2.37, 2.48, 2.53, 2.77, 2.79, 2.8], "each_atom's_nearest_in_the_slab_ang": ["S 2.29, S 2.30", "S 2.40, S 2.47", "S 2.46, Mo 2.56, S 2.65, Mo 2.68", "S 2.31, S 2.42, Mo 2.64, S 2.65", "S 3.26"], "heights_over_the_clean_slab's_highest_atom_but_H_ang": [1.79, 1.68, 0.57, 0.66, 3.28], "slab_bonds_parted": {"Mo–S": 3}, "largest_move_of_a_slab_atom_but_H_ang": 2.9, "bader_charge_e": 1.52, "atoms'_Hirshfeld_moments_muB": [0.0, 0.0, 0.0, 0.4, 0.0], "moment_of_the_cell_muB": 1.0, "highest_filled_and_lowest_empty_level_on_the_mesh_from_the_vacuum_eV": [-4.34, -3.99], "distance_to_its_periodic_image_ang": 8.6, "atoms_from_its_middle_ang": ["Re -1.23 0.24 0.20", "Re 0.37 -2.06 0.09", "Re 0.91 -0.04 -1.03", "Re -0.47 2.36 -0.94", "Re 0.42 -0.51 1.68"], "nearest_slab_atoms_ang": ["S -1.21 2.28 1.25", "S -2.70 -0.61 -1.35", "S -1.10 -3.31 -1.34", "S 1.88 2.18 -1.50", "S 2.04 -3.25 -1.29", "Mo 2.13 0.43 -3.24", "Mo 0.54 3.16 -3.25", "S 3.49 -0.50 -1.45", "S 0.40 4.81 -1.48", "Mo -0.97 0.45 -2.87", "Mo -2.58 3.11 -2.87", "Mo 0.52 -2.30 -2.90", "S -2.64 4.94 -1.33"]}}, "lone_adatom": {"binding_against_the_free_atom_eV": {"r²SCAN+rVV10": 4.72, "PBEsol": 5.13, "rev-vdW-DF2": 4.6}, "in_r²SCAN+rVV10": {"each_atom's_nearest_in_the_slab_ang": ["Mo 2.62, Mo 2.62, Mo 2.62"], "heights_over_the_clean_slab's_highest_atom_but_H_ang": [0.23], "largest_move_of_a_slab_atom_but_H_ang": 0.11, "bader_charge_e": 0.21, "atoms'_Hirshfeld_moments_muB": [2.7], "moment_of_the_cell_muB": 3.0, "highest_filled_and_lowest_empty_level_on_the_mesh_from_the_vacuum_eV": [-5.54, -4.0]}}, "free_atom's_unpaired_electrons": {"r²SCAN+rVV10": 5.0, "PBEsol": 5.0, "rev-vdW-DF2": 5.0, "HSE06+D3(BJ)": 5.0}, "bulk_metal_cohesive_energy_eV": {"r²SCAN+rVV10": 7.96, "PBEsol": 8.79, "rev-vdW-DF2": 8.08}, "clean_slab_in_r²SCAN+rVV10": {"band_edges_from_the_vacuum_on_a_3x3_mesh_through_Gamma_eV": [-6.02, -4.85]}, "other_runs": "Those of the lone adatom, the clean slab and the other references are in this pair's record of two atoms, and each smaller cluster's in its own.", "notes_on_the_results": {"doubts": ["With 2, 3, 4 and 5 Re a reacted structure lies lower in r²SCAN+rVV10, so the intact ones that the energies use are only metastable.", "The program questioned the state or energy of the heaped cluster of 4 in HSE06+D3(BJ) (dispersion_reference_change)."]}, "run_times": ["relaxations with a learned potential, and not DFT, 5 runs (52 atoms): 1 to 18 s each on one shared H100.", "search for a cluster's structures on the learned potential PET-MAD-S v1.6.0 (52 atoms): 196 s on 8 vCPUs (Intel Xeon).", "search for a cluster's structures on the learned potential PET-OMat-S v1.0.0 (52 atoms): 262 s on 8 vCPUs (AMD EPYC).", "r²SCAN+rVV10 points of a first look at a cluster, in the DFT code, 11 runs (52 atoms): 15 to 20 s each on one H100.", "r²SCAN+rVV10 points of a first look at a cluster (first steps chosen on PET-MAD-S v1.6.0, corrected to them), in the DFT code, 4 runs (52 atoms): 24 to 29 s each on one H100.", "r²SCAN+rVV10 points of a first look at a cluster (first steps chosen on PET-OMat-S v1.0.0, corrected to them), in the DFT code, 8 runs (52 atoms): 22 to 24 s each on one H100.", "r²SCAN+rVV10 points that relax a cluster (first steps chosen on PET-OMat-S v1.0.0, corrected to them), in the DFT code, 3 runs (52 atoms): 20 to 36 s each on one H100.", "r²SCAN+rVV10 points that relax a cluster (first steps chosen on PET-MAD-S v1.6.0, corrected to them), in the DFT code (52 atoms): 15 s on one H100.", "r²SCAN+rVV10 points that relax a cluster, in the DFT code (52 atoms): 22 s on one H100.", "r²SCAN+rVV10 points that relax a cluster, with the search for lower states (first steps chosen on PET-OMat-S v1.0.0, corrected to them), in the DFT code, 2 runs (52 atoms): 33 to 39 s each on one H100.", "r²SCAN+rVV10 points that relax a cluster, with the search for lower states (first steps chosen on PET-MAD-S v1.6.0, corrected to them), in the DFT code (52 atoms): 46 s on one H100.", "PBEsol points that relax a cluster, with the search for lower states (first steps chosen on PET-OMat-S v1.0.0, corrected to them), in the DFT code (52 atoms): 26 s on one H100.", "rev-vdW-DF2 points that relax a cluster, with the search for lower states (first steps chosen on PET-OMat-S v1.0.0, corrected to them), in the DFT code (52 atoms): 33 s on one H100.", "r²SCAN+rVV10 single points of a cluster lifted off its slab, with the search for lower states, in the DFT code, 2 runs (5 atoms): 17 to 21 s each on one H100.", "PBEsol points that relax a cluster, with the search for lower states (first steps chosen on PET-MAD-S v1.6.0, corrected to them), in the DFT code (52 atoms): 24 s on one H100.", "rev-vdW-DF2 points that relax a cluster, with the search for lower states (first steps chosen on PET-MAD-S v1.6.0, corrected to them), in the DFT code (52 atoms): 27 s on one H100."]}